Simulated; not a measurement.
{"material": "P-4m2 AlInP₂(112) [zincblende (110)] on Imma NiFe₂O₄(100) [spinel (110)]", "family": "junctions of semiconductors and insulators", "design": {"substrate": "NiFe2O4", "film": "AlInP2", "fit": 1}, "method": "One abrupt interface between two stoichiometric slabs in vacuum, at 0 K, with the film strained to the substrate. Indices are on the axes of each space group's standard setting. Each crystal was relaxed beforehand in r²SCAN+rVV10 in VASP. The learned potential PET-MAD ranked its faces and endings, and with D3 chose the arrangement, and but for magnetic metals and some other magnets set the film's thinning and inner displacements and each slab's far face, which DFT holds as they are. r²SCAN+rVV10 in our DFT code (PAW, 480 eV, dipole correction) relaxed up to 6 Å on each side of the interface, and the same atoms of each slab alone, for up to three pairs of endings. The values are those of the pair with the highest work of separation less the cost of its two cuts, which is the potential's less what the bare slabs gain in DFT. Band edges are those of the unstrained bulk crystals in HSE06, plus any spin–orbit shift from r²SCAN in VASP, lined up by the atoms' potentials in each slab's middle, and followed to the interface along any field there.", "check_against_measurements": {"summary": "The valence offsets were compared with published measurements on 103 pairs, whatever face was measured, and the conduction offsets on 40, many of them derived from measured gaps. They were 0.91 and 0.93 eV off (root mean square). Half of the valence offsets were within 0.38 eV, but 19 missed by over 1 eV, and the worst by 3.9 eV. Sorted afterwards, those with a face that is said to be made neutral by a partly filled plane, or with a warning of a field, did no better than predicting no change, and those with a gap of over 6 eV were about 1.2 eV off. The work and the dipole are unchecked. About a fifth of the library was added after this comparison: most of its magnets, ordered alloys and semimetals, every crystal of over 24 atoms, and those with Pr, Nd or a noble gas.", "properties": {"valence offset": {"bar": "missed, with a mean error in a change of 0.92 eV, against a bar of 0.35 and 1.76 for predicting no change", "least_change_taken_as_resolved": "0.95 eV"}, "conduction offset": {"bar": "missed, with a mean error in a change of 0.70 eV, against a bar of 0.35 and 1.42 for predicting no change", "least_change_taken_as_resolved": "0.95 eV"}}}, "warnings": ["HSE06 can miss a magnet's gap by over 1 eV. It makes those of iron(III)'s and chromium(III)'s oxides too wide, and those of manganese(II)'s compounds too narrow.", "NiFe₂O₄ is an ordered cell, which stands for a crystal whose mixed atoms are usually disordered.", "AlInP₂ is a small ordered cell, which stands for a crystal whose mixed atoms are usually disordered. Its gap and band edges may differ from a random one's by a few tenths of an eV.", "Nothing tests how far the two crystals would react in time, or whether this interface could be grown. Other faces, endings or oxygen contents can give very different values."], "caution": "Some of these results are doubtful; see the notes after them.", "substrate": {"formula": "NiFe2O4", "space_group": "Imma", "lattice_lengths_A": [5.864, 5.865, 8.24], "face": "(100)", "cells_in_the_ending": 1, "outer_planes_before_relaxing": "FeO₂, Ni₂Fe₂O₄ at 1.5 Å, Fe₂O₄ at 3.0 Å (the cut goes through a plane of Fe₂O₄, and leaves it partly filled, with FeO₂)", "on_the_relaxed_bare_face": "each element's outermost atom lies at a depth of 0.0 Å for O, 0.2 Å for Fe and 1.5 Å for Ni", "hse06_gap_eV": 2.51, "r2scan_rvv10_gap_without_spin_orbit_coupling_eV": 0.65, "spin_orbit_coupling_included": false, "bare_ionisation_energy_eV": 6.82, "bare_electron_affinity_eV": 4.3}, "film": {"formula": "AlInP2", "space_group": "P-4m2", "lattice_lengths_A": [4.0, 4.0, 5.688], "face": "(112)", "cells_in_the_ending": 1, "outer_planes_before_relaxing": "AlInP₂, AlInP₂ at 2.1 Å", "on_the_relaxed_bare_face": "each element's outermost atom lies at a depth of 0.0 Å for P, 0.6 Å for In and 0.7 Å for Al", "note": "The lattice lengths are the unstrained crystal's, and the bare levels the strained film's.", "hse06_gap_eV": 2.19, "r2scan_rvv10_gap_without_spin_orbit_coupling_eV": 1.84, "spin_orbit_coupling_included": true, "bare_ionisation_energy_eV": 5.97, "bare_electron_affinity_eV": 3.78}, "fit": "1 cell of AlInP₂(112) on 1 of NiFe₂O₄(100), with [1-10] along [010], in 48.3 Å² and 148 atoms; the film is strained by +3.7% and +2.7% in the plane and −2.0% along its normal", "values": {"valence_offset_eV": 0.45, "conduction_offset_eV": 0.12, "work_of_separation_J_per_m2": 1.78, "shortest_distance_across_A": 1.77, "interface_dipole_eV": -0.4, "alignment": "between types I and II, as the two conduction edges are nearly level"}, "standard_errors": {}, "definitions": {"valence_offset_eV": "The film's valence edge less the substrate's.", "conduction_offset_eV": "The film's conduction edge less the substrate's.", "work_of_separation_J_per_m2": "The energy to part the interface into two relaxed slabs, with the film still strained.", "shortest_distance_across_A": "The shortest distance between an atom of the substrate and one of the film.", "interface_dipole_eV": "How far joining raises the film's levels against the substrate's, from where a common vacuum level puts them."}, "search": ["the learned potential PET-MAD, with D3's dispersion, relaxed 32 placings, and has a work of separation of 1.69 J/m² for this one", "NiFe₂O₄ ends, before relaxing and in one cell of its face, in FeO₂, Ni₂Fe₂O₄ at 1.5 Å, Fe₂O₄ at 3.0 Å (the cut goes through a plane of Fe₂O₄, and leaves it partly filled, with FeO₂)", "AlInP₂ ends, before relaxing and in one cell of its face, in AlInP₂, AlInP₂ at 2.1 Å", "NiFe₂O₄'s indices are on its ordered cell's axes, and its (100) is the (110) face of its parent spinel", "AlInP₂'s indices are on its ordered cell's axes, and its (112) is the (110) face of its parent zincblende", "the potential has no spin, and was given Mg in place of Ni and Ga in place of Fe"], "other_endings": [], "bonding": "shortest distance across 1.77 Å (Al–O, the film's atom first); contacts within 1.17 times their covalent radii and 0.7 Å of both atoms' shortest: Al–O 2.1 per nm² at 1.77 Å, In–O 2.1 per nm² at 2.25 Å, P–Fe 4.1 per nm² at 2.48–2.55 Å, P–Ni 2.1 per nm² at 2.53 Å, In–Fe 2.1 per nm² at 3.18 Å", "magnetism": ["bulk NiFe₂O₄ is ferrimagnetic, with 1.5 µB on Ni, 4.0 µB on Fe and 3.8 µB on Fe (opposed) and 2.0 µB for each formula unit, which came lowest from 7 collinear starts in VASP's r²SCAN before it was relaxed, by 57 meV for each magnetic atom; longer and non-collinear orders weren't tried, and the real crystal's may differ", "in our DFT code's spheres, which differ from VASP's, its magnetic atoms nearest the interface have 3.4 µB on Fe, against 3.4 µB on Fe at the bare face; inside the slab they have 3.5 to 3.8 µB on Fe and 1.6 µB on Ni", "with spins started as in the bulk, the joined cell has 32.0 µB, and its parts 32.0"], "moments_of_the_structures_atoms_bohr_magnetons": [0.06, 3.33, 0.25, 1.54, 1.54, -3.25, -3.5, 0.04, 0.06, 0.04, 0.06, 0.04, 0.11, 3.68, 3.72, -0.02, 0.1, 1.55, 1.55, -3.53, -3.49, 0.12, 0.06, 0.12, 0.06, 0.04, 0.04, 3.8, 3.8, 0.04, 0.02, 1.55, 1.55, -3.53, -3.53, 0.1, 0.11, 0.1, 0.11, 0.04, 0.04, 3.81, 3.81, 0.04, 0.04, 1.55, 1.55, -3.53, -3.53, 0.11, 0.1, 0.11, 0.1, 0.04, 0.04, 3.81, 3.81, 0.04, 0.04, 1.55, 1.55, -3.53, -3.53, 0.1, 0.11, 0.1, 0.11, 0.04, 0.04, 3.81, 3.81, 0.04, 0.04, 1.55, 1.55, -3.53, -3.53, 0.11, 0.1, 0.1, 0.1, 0.03, 0.04, 3.81, 3.8, 0.04, 0.05, 1.55, 1.54, -3.54, -3.53, 0.11, 0.06, 0.09, 0.08, 0.04, 0.02, 3.7, 3.71, 0.09, 0.1, 1.53, 1.53, -3.29, -3.43, 0.02, 0.11, -0.01, -0.03, 0.16, 3.4, 0.1, 0.0, 0.0, 0.0, -0.0, 0.0, 0.0, -0.0, 0.0, -0.0, 0.0, 0.0, 0.0, 0.0, -0.0, 0.0, 0.0, 0.0, 0.0, 0.0, -0.0, 0.0, 0.0, -0.0, 0.0, -0.0, 0.0, 0.0, 0.01, 0.01, -0.0, 0.01, 0.02, 0.05, 0.0, 0.0, 0.03], "structure": {"cell_A": [[5.865, 0.0, 0.0], [0.0, 8.24, 0.0], [0.0, 0.0, 53.76]], "symbols": "O Fe O Ni Ni Fe Fe O O O O O O Fe Fe O O Ni Ni Fe Fe O O O O O O Fe Fe O O Ni Ni Fe Fe O O O O O O Fe Fe O O Ni Ni Fe Fe O O O O O O Fe Fe O O Ni Ni Fe Fe O O O O O O Fe Fe O O Ni Ni Fe Fe O O O O O O Fe Fe O O Ni Ni Fe Fe O O O O O O Fe Fe O O Ni Ni Fe Fe O O O O O Fe O P In Al P P In Al P P In Al P P In Al P P In Al P P In Al P P In Al P P In Al P P In Al P", "substrate_atoms": 112, "positions_from_the_learned_potential_A": [[1.46, 0.15, 6.64], [1.47, 1.89, 6.88], [1.47, 3.67, 6.73], [2.81, 4.22, 8.15], [0.12, 4.22, 8.15], [4.4, 1.18, 8.58], [1.46, 7.28, 8.12], [2.94, 6.17, 8.23], [2.91, 2.11, 8.23], [5.85, 6.17, 8.23], [0.02, 2.11, 8.23], [4.4, 4.18, 9.46], [1.46, 4.0, 9.63], [4.4, 6.18, 9.46], [1.46, 2.09, 9.74], [4.4, 8.12, 9.76], [1.47, 0.17, 9.7], [0.02, 8.2, 11.14], [2.91, 8.2, 11.14], [1.47, 5.12, 11.12], [4.4, 3.23, 11.08], [0.06, 2.06, 11.13], [5.75, 6.16, 11.12], [2.88, 2.06, 11.12], [3.04, 6.16, 11.12], [1.47, 0.07, 12.52], [4.4, 8.17, 12.52], [1.47, 2.06, 12.58], [4.4, 6.18, 12.58], [1.47, 4.05, 12.64], [4.4, 4.19, 12.64], [2.93, 4.12, 14.05], [5.87, 4.12, 14.05], [4.4, 1.01, 14.05], [1.47, 7.23, 14.05], [3.01, 6.16, 14.05], [2.85, 2.08, 14.05], [5.79, 6.16, 14.05], [0.08, 2.08, 14.05], [4.4, 4.19, 15.46], [1.47, 4.05, 15.46], [4.4, 6.18, 15.51], [1.47, 2.06, 15.51], [4.4, 8.17, 15.57], [1.47, 0.07, 15.57], [0.0, 0.0, 16.98], [2.93, 0.0, 16.98], [1.47, 5.13, 16.98], [4.4, 3.11, 16.98], [0.08, 2.04, 16.98], [5.79, 6.2, 16.98], [2.85, 2.04, 16.98], [3.01, 6.2, 16.98], [1.47, 0.07, 18.39], [4.4, 8.17, 18.39], [1.47, 2.06, 18.45], [4.4, 6.18, 18.45], [1.47, 4.05, 18.5], [4.4, 4.19, 18.5], [2.93, 4.12, 19.91], [0.0, 4.12, 19.91], [4.4, 1.01, 19.91], [1.47, 7.23, 19.91], [3.01, 6.16, 19.91], [2.85, 2.08, 19.91], [5.79, 6.16, 19.91], [0.08, 2.08, 19.91], [4.4, 4.19, 21.32], [1.47, 4.05, 21.32], [4.4, 6.18, 21.38], [1.47, 2.06, 21.38], [4.4, 8.17, 21.44], [1.47, 0.07, 21.44], [0.0, 0.0, 22.84], [2.93, 0.0, 22.84], [1.47, 5.13, 22.84], [4.4, 3.11, 22.84], [0.08, 2.04, 22.84], [5.79, 6.2, 22.84], [2.85, 2.04, 22.84], [3.01, 6.2, 22.84], [1.47, 0.07, 24.25], [4.4, 8.17, 24.25], [1.47, 2.06, 24.31], [4.4, 6.18, 24.31], [1.47, 4.05, 24.37], [4.4, 4.19, 24.37], [2.92, 4.11, 25.77], [0.01, 4.1, 25.76], [4.41, 0.99, 25.77], [1.47, 7.31, 25.8], [3.0, 6.19, 25.73], [2.83, 2.05, 25.84], [5.79, 6.19, 25.75], [0.11, 2.05, 25.78], [4.41, 4.25, 27.12], [1.45, 4.0, 27.27], [4.39, 6.23, 27.11], [1.45, 2.05, 27.38], [4.39, 8.15, 27.32], [1.44, 0.05, 27.4], [5.8, 0.03, 28.82], [2.93, 8.23, 28.69], [1.41, 5.09, 28.76], [4.45, 3.04, 28.5], [0.03, 1.98, 28.62], [5.74, 6.2, 28.63], [2.92, 2.03, 28.81], [2.96, 6.13, 28.51], [4.1, 7.57, 30.28], [4.32, 5.75, 29.81], [4.41, 3.98, 30.12], [1.44, 0.43, 47.12], [2.49, 2.64, 46.49], [2.5, 6.69, 46.44], [1.25, 4.78, 46.99], [4.39, 6.63, 45.03], [5.81, 0.54, 45.04], [5.83, 4.68, 45.0], [4.41, 2.71, 44.86], [1.45, 4.57, 43.08], [2.86, 6.74, 42.95], [2.91, 2.61, 42.96], [1.43, 0.66, 42.93], [4.4, 2.52, 41.1], [5.82, 4.69, 41.02], [5.85, 0.57, 41.02], [4.4, 6.85, 40.94], [1.47, 0.47, 39.13], [2.88, 2.64, 39.05], [2.92, 6.76, 39.05], [1.47, 4.8, 38.97], [4.4, 6.66, 37.17], [5.82, 0.59, 37.09], [5.85, 4.71, 37.09], [4.4, 2.75, 37.01], [1.44, 4.6, 35.16], [2.81, 6.76, 35.2], [2.93, 2.67, 35.1], [1.48, 0.73, 35.05], [4.35, 2.55, 33.16], [5.79, 4.68, 33.05], [5.85, 0.65, 33.17], [4.49, 6.9, 33.31], [1.28, 0.57, 31.21], [2.74, 2.71, 31.1], [2.93, 7.27, 31.63], [1.67, 5.05, 31.13]], "relaxed_positions_A": [[1.46, 0.15, 6.64], [1.47, 1.89, 6.88], [1.47, 3.67, 6.73], [2.81, 4.22, 8.15], [0.12, 4.22, 8.15], [4.4, 1.18, 8.58], [1.46, 7.28, 8.12], [2.94, 6.17, 8.23], [2.91, 2.11, 8.23], [5.85, 6.17, 8.23], [0.02, 2.11, 8.23], [4.4, 4.18, 9.46], [1.46, 4.0, 9.63], [4.4, 6.18, 9.46], [1.46, 2.09, 9.74], [4.4, 8.12, 9.76], [1.47, 0.17, 9.7], [0.02, 8.2, 11.14], [2.91, 8.2, 11.14], [1.47, 5.12, 11.12], [4.4, 3.23, 11.08], [0.06, 2.06, 11.13], [5.75, 6.16, 11.12], [2.88, 2.06, 11.12], [3.04, 6.16, 11.12], [1.47, 0.07, 12.52], [4.4, 8.17, 12.52], [1.47, 2.06, 12.58], [4.4, 6.18, 12.58], [1.47, 4.05, 12.64], [4.4, 4.19, 12.64], [2.93, 4.12, 14.05], [5.87, 4.12, 14.05], [4.4, 1.01, 14.05], [1.47, 7.23, 14.05], [3.01, 6.16, 14.05], [2.85, 2.08, 14.05], [5.79, 6.16, 14.05], [0.08, 2.08, 14.05], [4.4, 4.19, 15.46], [1.47, 4.05, 15.46], [4.4, 6.18, 15.51], [1.47, 2.06, 15.51], [4.4, 8.17, 15.57], [1.47, 0.07, 15.57], [0.0, 0.0, 16.98], [2.93, 0.0, 16.98], [1.47, 5.13, 16.98], [4.4, 3.11, 16.98], [0.08, 2.04, 16.98], [5.79, 6.2, 16.98], [2.85, 2.04, 16.98], [3.01, 6.2, 16.98], [1.47, 0.07, 18.39], [4.4, 8.17, 18.39], [1.47, 2.06, 18.45], [4.4, 6.18, 18.45], [1.47, 4.05, 18.5], [4.4, 4.19, 18.5], [2.93, 4.12, 19.91], [0.0, 4.12, 19.91], [4.4, 1.01, 19.91], [1.47, 7.23, 19.91], [3.01, 6.16, 19.91], [2.85, 2.08, 19.91], [5.79, 6.16, 19.91], [0.08, 2.08, 19.91], [4.4, 4.19, 21.32], [1.47, 4.05, 21.32], [4.4, 6.18, 21.38], [1.47, 2.06, 21.38], [4.4, 8.17, 21.44], [1.47, 0.07, 21.44], [0.0, 0.0, 22.84], [2.93, 0.0, 22.84], [1.47, 5.13, 22.84], [4.4, 3.11, 22.84], [0.08, 2.04, 22.84], [5.79, 6.2, 22.84], [2.85, 2.04, 22.84], [3.01, 6.2, 22.84], [1.47, 0.07, 24.25], [4.4, 8.17, 24.25], [1.47, 2.06, 24.31], [4.4, 6.18, 24.31], [1.47, 4.05, 24.37], [4.4, 4.19, 24.37], [2.93, 4.11, 25.76], [0.01, 4.12, 25.76], [4.42, 1.02, 25.78], [1.45, 7.27, 25.8], [2.99, 6.18, 25.72], [2.86, 2.07, 25.81], [5.79, 6.18, 25.76], [0.1, 2.08, 25.77], [4.42, 4.22, 27.13], [1.48, 4.02, 27.22], [4.34, 6.21, 27.2], [1.48, 2.06, 27.39], [4.43, 8.2, 27.35], [1.47, 0.09, 27.37], [5.88, 0.06, 28.81], [2.95, 8.19, 28.69], [1.48, 5.18, 28.64], [4.45, 3.08, 28.6], [0.05, 2.03, 28.65], [5.84, 6.27, 28.58], [2.92, 2.0, 28.86], [2.91, 6.22, 28.46], [4.09, 7.53, 30.28], [5.03, 5.8, 30.23], [4.28, 4.15, 30.11], [1.3, 0.37, 47.06], [2.35, 2.58, 46.43], [2.36, 6.63, 46.37], [1.11, 4.72, 46.93], [4.25, 6.57, 44.97], [5.67, 0.48, 44.98], [5.69, 4.62, 44.93], [4.27, 2.65, 44.8], [1.31, 4.51, 43.01], [2.72, 6.68, 42.89], [2.77, 2.55, 42.9], [1.29, 0.6, 42.86], [4.26, 2.46, 41.03], [5.67, 4.62, 40.95], [5.71, 0.5, 40.95], [4.26, 6.79, 40.87], [1.33, 0.41, 39.07], [2.74, 2.58, 38.99], [2.78, 6.7, 38.99], [1.33, 4.74, 38.91], [4.26, 6.6, 37.1], [5.67, 0.53, 37.02], [5.71, 4.65, 37.02], [4.26, 2.69, 36.94], [1.33, 4.53, 35.13], [2.68, 6.72, 35.12], [2.8, 2.59, 35.03], [1.32, 0.66, 34.95], [4.17, 2.47, 33.05], [5.64, 4.57, 33.1], [5.68, 0.55, 33.04], [4.33, 6.8, 33.21], [1.13, 0.47, 31.05], [2.53, 2.66, 30.98], [2.81, 7.14, 31.43], [1.43, 5.05, 31.11]], "largest_force_eV_per_A": 0.06}, "notes_on_the_results": {"warnings": ["NiFe₂O₄'s bare levels, and so the dipole, are those of its partly filled plane, and may be far from a real surface's. So may the line-up, where the crystals hardly bond."]}, "run_times": ["structure search with the learned potential PET-MAD and D3 (148 atoms): 405 s on 16 vCPUs (AMD EPYC).", "r²SCAN+rVV10 potentials and edges of a bulk crystal in our DFT code, 2 runs (4 to 14 atoms): 5 to 14 s each on 16 vCPUs (AMD EPYC).", "HSE06 band edges of a bulk crystal in our DFT code, 2 runs (4 to 14 atoms): 7 to 34 s each on 16 vCPUs (AMD EPYC).", "r²SCAN+rVV10 relaxation of a slab in our DFT code, 3 runs (36 to 148 atoms): 36 to 2,601 s each on 16 vCPUs (AMD EPYC).", "r²SCAN+rVV10 single point of a slab in our DFT code (148 atoms): 375 s on 60 vCPUs (AMD EPYC).", "r²SCAN+rVV10 single point of a slab in our DFT code, 2 runs (36 to 112 atoms): 17 to 202 s each on 16 vCPUs (AMD EPYC)."]}